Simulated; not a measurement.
{"formula": "Ba4PuRu3O12", "space_group": "R-3m", "property": "magnetic ordering temperature, exchange couplings and magnons", "method": {"name": "r²SCAN linear response, with a classical Monte Carlo", "program": "The DFT code and UppASD 6.0.2", "known_error": "Our tests had too few crystals with such spins to give its error, but a weak ferromagnet's temperature can be over ten times too high."}, "notes": ["These values belong to the calculated collinear order, which may well not be the real one, and another order would have others.", "The spins are turned slightly, with all the electrons free to relax, and the energy is mapped on E = −Σ J e·e over pairs of unit vectors, so a positive J favours parallel spins.", "The response is on a k-mesh of 392 points, with 212 empty bands and a smearing of 0.1 eV.", "The response leaves out the U with which the crystal was relaxed.", "The Curie–Weiss temperature is much rougher than an ordering temperature, and can have the wrong sign where couplings compete.", "An element's sites are numbered as they come in the structure.", "The remaining notes are on the crystal's structure and ground state.", "The magnetic orders were compared without spin–orbit coupling, which is strong on Ru, and can change which is lowest.", "r²SCAN+U can choose the wrong magnetic order, or give one to a crystal that really has none."], "caution": "Some of these results are doubtful; see the notes after them.", "values": {"curie_temperature_K": null}, "structure": {"cell": {"a": 5.875, "c": 29.312}, "sites": [["Ba", "6c", 0, 0, 0.1313], ["Ba", "6c", 0, 0, 0.2824], ["Pu", "3a", 0, 0, 0], ["Ru", "3b", 0, 0, 0.5], ["Ru", "6c", 0, 0, 0.4145], ["O", "18h", 0.1556, 0.8444, 0.457], ["O", "18h", 0.1587, 0.8413, 0.6234]], "relaxed_in": "r²SCAN+U (U = 1 eV on Pu)", "starting_structure": "a guess, made by putting other elements into another crystal's structure, and relaxing or resizing it with learned potentials"}, "ground_state": {"method": "r²SCAN+U", "program": "dft", "energy_above_hull_meV_per_atom": 2, "magnetic_order": "ferrimagnetic"}, "notes_on_the_results": {"notes": ["Because of the f moments of Pu, none of the figures below is given as a value.", "An oxide or a halide without a gap is often a false metal, whose couplings can be far from the real crystal's.", "In this calculation it is a metal. Its spins are Pu 3.64 and Ru2 1.81 μB, with what they induce around them. The moment on Ru1 (0.22 μB) counts as induced, and not as a spin. Spin–orbit coupling is left out, and the functional describes the f moments of Pu badly, so what follows may be far from the truth.", "The chief couplings in meV, each with the first atom's number of such neighbours and how their spins lie: Pu–Ru2 −24.6 (6 at 4.14 Å, opposed), −2.7 (6 at 8.13 Å, opposed); Ru2–Ru2 −28.7 (1 at 5.01 Å, parallel), −1.1 (6 at 5.87 Å, parallel).", "All of one atom's couplings add up to: Pu +161, Ru2 +46.2 meV. In such a sum each counts as positive where it favours this order. The model fades them out between 7 and 14 Å, and each sum is of the faded ones, though the chief couplings are given whole. In the model, parallel spins lie 108 meV per spin above this order, with the structure held.", "Cooled in UppASD, the model ends in another collinear order, 9.7 meV per spin below this order. That gain is 18.7% of the cooled state's energy. In that state the Ru2–Ru2 pairs at 5.01 Å that are parallel in this order have a mean cosine of −1.00, and the Pu–Ru2 pairs at 8.13 Å that are opposed in this order have a mean cosine of +1.00.", "In a classical Monte Carlo (UppASD) the cooled state orders at 240 K, against 411 K in mean field. That state isn't the collinear order that was calculated. Couplings from small turns may not hold so far from the calculated order, so they suggest only that turning some spins would lower it. The Curie–Weiss temperature is −462 K.", "The remaining notes are on the crystal's structure and ground state.", "The ground state's moments on plutonium are the spins alone, without the orbital moments that spin–orbit coupling brings. The real moments on plutonium, and their order, may be quite different, or they may vanish.", "The crystal comes out as a metal with its U, which suits insulators: a U favours moments, and an order of charges or orbitals that would open a gap can be missed."]}, "run_times": {"this_property": ["r²SCAN single point (20 atoms, 64 k-points, spin-polarised, light settings): 31 s on 4 vCPUs (Intel Xeon).", "r²SCAN single point with exchange couplings (20 atoms, 392 k-points, spin-polarised): 43 min on 16 vCPUs (Intel Xeon).", "UppASD, classical Heisenberg Monte Carlo temperature scan with the model's ground state (3 spins and 180 couplings per cell, supercells of some thousands of spins): 32 s on 16 vCPUs (AMD EPYC).", "Together these used 12 vCPU-hours."]}}